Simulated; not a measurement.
{"reaction": "Mo(CH2CHCH2)Cp(CO)2 + Si2H6 → MoHCp(CO)2 + CH2CHCH2SiH2SiH3", "what": "Exchange of ligands in the gas: CH2CHCH2 on Mo changes places with H on the Si of Si2H6.", "abbreviations": {"Cp": "cyclopentadienyl, C5H5", "CH2CHCH2": "allyl"}, "about": "One reaction of two uncharged molecules in the gas. The first is a precursor for atomic layer or chemical vapour deposition, a fragment of one or the product of its earlier exchanges, and the other a co-reactant, etchant, by-product or radical that it may meet. Such reactions run where doses overlap, and are only analogues of those on a surface. The reaction was listed by rule, so the same pair may react faster in another way, and its molecules may never have been made. Each is taken as a monomer, though some, such as BH3 and many of Al's, dimerise. Formulas show which atoms are joined, and no multiple bonds.", "method": {"program": "PySCF 2.15.1, in Gaussian basis sets with density fitting. Elements beyond Kr have scalar-relativistic core potentials, and lighter ones no relativity.", "search": "The learned potential OrbMol-v2 searched each molecule's shapes, conformers and spins. It sought the path from random guesses with the bonds half made, and by drawing the free molecules together, and followed each saddle down on both sides. Isomers of one complex are taken to interconvert freely.", "structures": "The lowest few forms of each molecule and the lowest path's saddles were relaxed in ωB97X-D3(BJ), in def2-TZVP with def2-SVP on C and H. So were that path's intermediates, and the reactants' complex and the deepest one where the potential binds them by over 34 kJ/mol, in one whole spin. That functional also gave the harmonic vibrations (by finite differences), the dipoles, the Mayer bond orders and the Hirshfeld charges, whose free atoms are spherical, spin-restricted Hartree–Fock ones.", "energies": "Single points on those structures in def2-TZVPD, with no counterpoise correction. ωB97M-V is the main method, and each molecule has the spin that is lowest in it. Open shells are unrestricted, and so is a singlet saddle, pair's complex or molecule with a partly filled d shell, where ωB97X-D3(BJ) finds that lower. Those states were tested for stability only in that functional, from which the others start. The d⁰ molecules of Cr, Ru and Os were tested too, unless a doubt says otherwise, but are taken as open shells only where all four functionals prefer that by 8 kJ/mol or more, since exact exchange favours it. Other singlet molecules are restricted and untested. r²SCAN has no exact exchange, and usually puts barriers too low. Spin–orbit coupling is left out, but for the levels of free O, OH and halogen atoms, which are from separate first-order PBE0 runs in our DFT code.", "thermal_terms": "Ideal gases at 1 bar, of rigid rotors with unscaled harmonic vibrations, each in one conformer. The entropy of modes under about 100 cm⁻¹ is damped by Grimme's formula. All the methods share these terms.", "rates": "Transition-state theory from the free reactants over each saddle, with Eckart's tunnelling. That is in series with their meeting, as hard spheres 5 Å across, and with the products' parting, by detailed balance with such a meeting (or for a single product, with its falling apart at kT/h). They're forward rates, in the limit of high pressure, with any complex in a steady state. An error of 10 kJ/mol changes one eightfold at 300 °C. The shared entropies' error can be tenfold too, and isn't in the spread."}, "known_errors": ["Against measurements on small molecules, ωB97M-V missed three of our five marks. Its reaction enthalpies are off by 7 kJ/mol on average (8%) in 27 cases with no transition metal, which passed, and by 20 (24%) in 14 with one, which missed. Its 16 rates of abstraction are off threefold on average, which passed. Its 12 other rates are off twentyfold, and their changes between like cases by 106%, which missed. The worst are its only two of transition metals: Ti(NMe2)4 with NH3 is ten million times too slow, for no known reason, and Fe(CO)4 with H2, which changes spin, 20,000 times too fast. Its 20 activation energies are off by 7 kJ/mol (42%), which missed. In that order CCSD(T), which lacks that Ti case, is off by 6%, 16%, elevenfold, eightfold and 21%. Four more cases have no calculated rate. Nearly all the rates are of silanes and germanes, and none is of Mo, W, Ru, Rh or Ir, nor of an exchange between centres, a silylation, an addition to an oxo or a transfer of O.", "In 47 random cases with a rate, most of them small, a separate search from other random starts gave one over ten times higher in 1 (2%), by 300,000 times, and over ten times lower in 2.", "DFT refines only the potential's lowest saddle for a stage, unless that fails. "], "molecules": {"Mo(CH2CHCH2)Cp(CO)2": {"spin": "singlet", "reacting_bonds": ["Mo–C 2.20 Å, order 0.59; summed over that group's 3 donor atoms, 1.98"], "charges_e": ["Mo +0.38"], "dipole_D": 3.95, "symmetry_number": 1}, "Si2H6": {"spin": "singlet", "reacting_bonds": ["Si–H 1.49 Å, order 0.95"], "charges_e": ["Si +0.20"], "dipole_D": 0.0, "symmetry_number": 6}, "MoHCp(CO)2": {"spin": "singlet", "other_spins_over_it_kJ_mol": {"triplet": {"ωB97M-V": 9.6, "PW6B95-D3(BJ)": 25.3, "PBE0-D3(BJ)": 18.6, "r²SCAN-D4": 17.5}}, "reacting_bonds": ["Mo–H 1.67 Å, order 0.80"], "charges_e": ["Mo +0.36"], "dipole_D": 3.51, "symmetry_number": 1}, "CH2CHCH2SiH2SiH3": {"spin": "singlet", "reacting_bonds": ["Si–C 1.89 Å, order 1.04"], "charges_e": ["Si +0.23"], "dipole_D": 0.81, "symmetry_number": 1}}, "reaction_enthalpy_at_298_K_kJ_mol": {"ωB97M-V": 143.9, "PW6B95-D3(BJ)": 150.4, "PBE0-D3(BJ)": 151.6, "r²SCAN-D4": 154.1, "range": "10.2 kJ/mol, 7% of their mean size", "signs": "agree"}, "of_which_zero_point_kJ_mol": -4.5, "reaction_entropy_at_298_K_J_mol_K": 50.5, "ωB97M-V_reaction_free_energy_at_1_bar_kJ_mol": {"100 °C": 125.4, "200 °C": 120.9, "300 °C": 116.5, "400 °C": 112.1}, "paths": [{"whole_spin": "singlet", "tries": 192, "path": "The lowest found. A lower one may exist.", "stages": [{"imaginary_mode_cm-1": "294i", "enthalpy_over_the_free_reactants_at_298_K_kJ_mol": {"ωB97M-V": 160.9, "PW6B95-D3(BJ)": 152.3, "PBE0-D3(BJ)": 151.0, "r²SCAN-D4": 156.3, "range": "9.9 kJ/mol, 6% of their mean size", "signs": "agree"}, "of_which_zero_point_kJ_mol": 2.6, "entropy_at_298_K_J_mol_K": -170.4, "parting": ["Mo–C 2.41 Å, order 0.58; summed over that group's 3 donor atoms, 0.81", "Si–H 1.72 Å, order 0.36"], "forming": ["Mo–H 1.79 Å, order 0.48", "Si–C 2.08 Å, order 0.72"], "other_bonds_between_the_two": ["Mo–Si 2.89 Å, order 0.36"], "charge_on_the_first_reactants_atoms_e": 0.23, "structure_Å": "Mo 0.00 0.00 0.00; C -0.49 2.32 0.43; H -0.83 2.77 -0.51; H -1.25 2.23 1.21; C 0.83 2.55 0.82; H 1.08 2.36 1.87; C 1.91 2.92 -0.03; H 2.75 3.42 0.46; H 1.60 3.38 -0.98; C 0.07 -0.21 2.38; H -0.02 0.64 3.06; C 1.28 -0.73 1.86; H 2.29 -0.39 2.10; C 0.94 -1.82 1.00; H 1.65 -2.45 0.47; C -0.49 -1.96 1.01; H -1.06 -2.74 0.50; C -1.03 -0.95 1.86; H -2.08 -0.79 2.09; C -1.74 0.30 -0.86; O -2.79 0.43 -1.30; C 0.26 -0.98 -1.71; O 0.43 -1.53 -2.69; Si 3.60 1.81 -2.49; H 2.53 1.96 -3.53; H 4.64 0.90 -3.04; H 4.20 3.16 -2.29; Si 2.65 1.03 -0.51; H 3.57 1.09 0.68; H 2.83 -0.47 -0.74; H 1.06 0.88 -1.15"}], "lowest_complexes_found": [{"what": "the products' complex", "enthalpy_over_the_free_reactants_at_298_K_kJ_mol": {"ωB97M-V": 0.1, "PW6B95-D3(BJ)": 0.5, "PBE0-D3(BJ)": -10.3, "r²SCAN-D4": 2.7, "range": "13.0 kJ/mol, of values near zero", "signs": "differ"}, "entropy_at_298_K_J_mol_K": -151.1, "parting": ["Mo–C 3.74 Å, order 0.00", "Si–H 1.89 Å, order 0.26"], "forming": ["Mo–H 1.72 Å, order 0.57", "Si–C 1.91 Å, order 1.02"], "other_bonds_between_the_two": ["Mo–Si 2.54 Å, order 0.63", "Mo–H 1.72 Å, order 0.52", "C–H 1.93 Å, order 0.12", "C–H 1.92 Å, order 0.14"], "charge_on_the_first_reactants_atoms_e": 0.1}]}], "rates": {"°C": [100, 200, 300, 400], "log10_rate_constant_cm3_per_molecule_and_s": {"ωB97M-V": [-37.9, -33.1, -29.9, -27.7], "PW6B95-D3(BJ)": [-36.7, -32.1, -29.1, -27.0], "PBE0-D3(BJ)": [-36.5, -32.0, -29.0, -26.9], "r²SCAN-D4": [-37.3, -32.6, -29.5, -27.3], "range": [1.4, 1.1, 0.9, 0.8]}, "ωB97M-V_log10_chance_per_collision": [-28.4, -23.6, -20.5, -18.3], "ωB97M-V_limited_at_300_°C_by": "a saddle", "ωB97M-V_tunnelling_factor_at_the_highest_saddle": [1.1, 1.0, 1.0, 1.0]}, "run_times": ["search over shapes, conformers and spins, with the learned potential OrbMol-v2, 4 runs (8 to 23 atoms): 16 to 249 s each on 4 vCPUs (AMD EPYC, Intel Xeon).", "ωB97X-D3(BJ) relaxations and vibrations, and single points in four functionals, in PySCF, 3 runs (15 to 23 atoms): 366 to 6,035 s each on 8 vCPUs (AMD EPYC, Intel Xeon).", "ωB97X-D3(BJ) relaxations and vibrations, and single points in four functionals, in PySCF (8 atoms): 60 s on 4 vCPUs (AMD EPYC).", "search for a reaction's path, with the learned potential OrbMol-v2, 2 runs (31 atoms): 2,394 to 2,718 s each on 16 vCPUs (AMD EPYC).", "ωB97X-D3(BJ) saddle search and vibrations, and single points in four functionals, in PySCF (31 atoms): 6,327 s on 16 vCPUs (AMD EPYC).", "ωB97X-D3(BJ) relaxation of a complex, its vibrations, and single points in four functionals, in PySCF (31 atoms): 7,848 s on 16 vCPUs (AMD EPYC)."]}